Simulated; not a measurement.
{"material": "Pa-3 MgSe₂(100) on I4/mmm Bi₂O₂Se(101)", "family": "junctions of semiconductors and insulators", "design": {"substrate": "Bi2O2Se", "film": "MgSe2", "fit": 1}, "method": "One abrupt interface between two stoichiometric slabs in vacuum, at 0 K, with the film strained to the substrate. Indices are on the axes of each space group's standard setting. Each crystal was relaxed beforehand in r²SCAN+rVV10 in VASP. The learned potential PET-MAD ranked its faces and endings, and with D3 chose the arrangement, and but for magnetic metals and some other magnets set the film's thinning and inner displacements and each slab's far face, which DFT holds as they are. r²SCAN+rVV10 in our DFT code (PAW, 480 eV, dipole correction) relaxed up to 6 Å on each side of the interface, and the same atoms of each slab alone, for up to three pairs of endings. The values are those of the pair with the highest work of separation less the cost of its two cuts, which is the potential's less what the bare slabs gain in DFT. Band edges are those of the unstrained bulk crystals in HSE06, plus any spin–orbit shift, lined up by the atoms' potentials in each slab's middle, and followed to the interface along any field there. The spin–orbit shifts of Bi₂O₂Se are HSE06's own, on that build. They're how far the whole zone's edges move, against the mean potential, when the coupling is turned on. The spin–orbit shifts of MgSe₂ are from r²SCAN in VASP.", "check_against_measurements": {"summary": "The valence offsets were compared with published measurements on 103 pairs, whatever face was measured, and the conduction offsets on 40, many of them derived from measured gaps. They were 0.91 and 0.93 eV off (root mean square). Half of the valence offsets were within 0.38 eV, but 19 missed by over 1 eV, and the worst by 3.9 eV. Sorted afterwards, those with a face that is said to be made neutral by a partly filled plane, or with a warning of a field, did no better than predicting no change, and those with a gap of over 6 eV were about 1.2 eV off. The work and the dipole are unchecked. About a fifth of the library was added after this comparison: most of its magnets, ordered alloys and semimetals, every crystal of over 24 atoms, and those with Pr, Nd or a noble gas.", "properties": {"valence offset": {"bar": "missed, with a mean error in a change of 0.92 eV, against a bar of 0.35 and 1.76 for predicting no change", "least_change_taken_as_resolved": "0.95 eV"}, "conduction offset": {"bar": "missed, with a mean error in a change of 0.70 eV, against a bar of 0.35 and 1.42 for predicting no change", "least_change_taken_as_resolved": "0.95 eV"}}}, "known_limit": "Our DFT code often warns that a k-mesh, which is shifted off Γ, lacks the crystal's symmetry. For 107 bulk crystals with that warning, the HSE06 gaps were within 0.1 eV of VASP's. Its effect on the slabs is untested.", "warnings": ["Nothing tests how far the two crystals would react in time, or whether this interface could be grown. Other faces, endings or oxygen contents can give very different values."], "caution": "Some of these results are doubtful; see the notes after them.", "substrate": {"formula": "Bi2O2Se", "space_group": "I4/mmm", "lattice_lengths_A": [3.884, 3.884, 12.224], "face": "(101)", "cells_in_the_ending": 1, "outer_planes_before_relaxing": "Bi, O at 0.4 Å, Se at 1.3 Å, O at 2.2 Å", "on_the_relaxed_bare_face": "each element's outermost atom lies at a depth of 0.0 Å for Bi, 0.2 Å for O and 1.1 Å for Se", "hse06_gap_eV": 0.86, "r2scan_rvv10_gap_without_spin_orbit_coupling_eV": 0.85, "spin_orbit_coupling_included": true, "bare_ionisation_energy_eV": 4.82, "bare_electron_affinity_eV": 3.97}, "film": {"formula": "MgSe2", "space_group": "Pa-3", "lattice_lengths_A": [6.441, 6.441, 6.441], "face": "(100)", "cells_in_the_ending": 1, "outer_planes_before_relaxing": "Se₂, Mg₂ at 0.7 Å, Se₂ at 1.4 Å", "on_the_relaxed_bare_face": "each element's outermost atom lies at a depth of 0.0 Å for Se and 1.0 Å for Mg", "note": "The lattice lengths are the unstrained crystal's, and the bare levels the strained film's.", "hse06_gap_eV": 2.62, "r2scan_rvv10_gap_without_spin_orbit_coupling_eV": 2.09, "spin_orbit_coupling_included": true, "bare_ionisation_energy_eV": 5.95, "bare_electron_affinity_eV": 3.33}, "fit": "3 cells of MgSe₂(100) on 5 of Bi₂O₂Se(101), with [010] along [1-1-1], in 124.6 Å² and 258 atoms; the film is strained by +5.0% and −4.6% in the plane and +0.2% along its normal", "values": {"valence_offset_eV": -1.06, "conduction_offset_eV": 0.71, "work_of_separation_J_per_m2": 0.3, "shortest_distance_across_A": 3.16, "interface_dipole_eV": 0.07, "alignment": "straddling (type I), with the lower conduction edge in Bi₂O₂Se and the higher valence edge in Bi₂O₂Se"}, "standard_errors": {}, "definitions": {"valence_offset_eV": "The film's valence edge less the substrate's.", "conduction_offset_eV": "The film's conduction edge less the substrate's.", "work_of_separation_J_per_m2": "The energy to part the interface into two relaxed slabs, with the film still strained.", "shortest_distance_across_A": "The shortest distance between an atom of the substrate and one of the film.", "interface_dipole_eV": "How far joining raises the film's levels against the substrate's, from where a common vacuum level puts them."}, "search": ["the learned potential PET-MAD, with D3's dispersion, relaxed 32 placings, and has a work of separation of 0.33 J/m² for this one", "Bi₂O₂Se ends, before relaxing and in one cell of its face, in Bi, O at 0.4 Å, Se at 1.3 Å, O at 2.2 Å", "MgSe₂ ends, before relaxing and in one cell of its face, in Se₂, Mg₂ at 0.7 Å, Se₂ at 1.4 Å"], "other_endings": [], "bonding": "shortest distance across 3.16 Å (Se–Bi, the film's atom first); contacts within 1.17 times their covalent radii and 0.7 Å of both atoms' shortest: none", "structure": {"cell_A": [[1.942, 6.413, 0.0], [-17.48, 6.413, 0.0], [0.0, 0.0, 56.0]], "symbols": "Bi O Se O Bi Bi O Se O Bi Bi O Se O Bi Bi O Se O Bi Bi O Se O Bi Bi O Se O Bi Bi O Se O Bi Bi O Se O Bi Bi O Se O Bi Bi O Se O Bi Bi O Se O Bi Bi O Se O Bi Bi O Se O Bi Bi O Se O Bi Bi O Se O Bi Bi O Se O Bi Bi O Se O Bi Bi O Se O Bi Bi O Se O Bi Bi O Se O Bi Bi O Se O Bi Bi O Se O Bi Bi O Se O Bi Bi O Se O Bi Bi O Se O Bi Bi O Se O Bi Bi O Se O Bi Bi O Se O Bi Bi O Se O Bi Bi O Se O Bi Se Se Mg Mg Se Se Se Se Mg Mg Se Se Se Se Mg Mg Se Se Se Se Mg Mg Se Se Se Se Mg Mg Se Se Se Se Mg Mg Se Se Se Se Mg Mg Se Se Se Se Mg Mg Se Se Se Se Mg Mg Se Se Se Se Mg Mg Se Se Se Se Mg Mg Se Se Se Se Mg Mg Se Se Se Se Mg Mg Se Se Se Se Mg Mg Se Se Se Se Mg Mg Se Se Se Se Mg Mg Se Se Se Se Mg Mg Se Se Se Se Mg Mg Se Se", "substrate_atoms": 150, "positions_from_the_learned_potential_A": [[-13.61, 7.77, 7.46], [-11.66, 9.01, 7.64], [-15.53, 5.84, 8.56], [-13.6, 8.64, 9.44], [-11.66, 9.84, 9.65], [-13.6, 6.87, 11.04], [-11.65, 8.17, 11.32], [-13.6, 11.12, 12.24], [-13.6, 7.62, 13.17], [-11.65, 8.82, 13.55], [-13.6, 5.83, 14.64], [-11.65, 7.03, 15.02], [-13.6, 9.94, 15.94], [-13.6, 6.44, 16.87], [-11.65, 7.64, 17.25], [-11.65, 11.06, 18.34], [-15.54, 5.85, 18.72], [-13.6, 8.77, 19.64], [-13.6, 5.27, 20.57], [-11.65, 6.47, 20.95], [-11.65, 9.89, 22.04], [-13.6, 11.09, 22.42], [-13.6, 7.57, 23.28], [-11.66, 10.55, 24.27], [-13.62, 11.83, 24.56], [-11.67, 8.9, 25.94], [-13.6, 10.08, 26.14], [-13.59, 6.45, 27.05], [-11.64, 9.73, 27.94], [-13.55, 11.02, 28.14], [-9.73, 7.77, 7.46], [-7.77, 9.01, 7.64], [-11.65, 5.84, 8.56], [-9.71, 8.64, 9.44], [-7.77, 9.84, 9.65], [-9.71, 6.87, 11.04], [-7.77, 8.17, 11.32], [-11.65, 4.71, 12.24], [-9.71, 7.62, 13.17], [-7.77, 8.82, 13.55], [-9.71, 5.83, 14.64], [-7.77, 7.03, 15.02], [-9.71, 9.94, 15.94], [-9.71, 6.44, 16.87], [-7.77, 7.64, 17.25], [-9.71, 4.65, 18.34], [-11.65, 5.85, 18.72], [-9.71, 8.77, 19.64], [-9.71, 5.27, 20.57], [-7.77, 6.47, 20.95], [-7.77, 9.89, 22.04], [-11.65, 4.68, 22.42], [-9.72, 7.58, 23.29], [-9.72, 4.12, 24.26], [-11.65, 5.42, 24.56], [-7.76, 8.86, 25.87], [-9.71, 10.06, 26.12], [-9.75, 6.46, 27.09], [-7.76, 9.65, 27.89], [-11.61, 4.48, 28.14], [-5.84, 7.77, 7.46], [-5.83, 2.59, 7.64], [-7.76, 5.84, 8.56], [-5.83, 8.64, 9.44], [-5.83, 3.43, 9.65], [-5.83, 6.87, 11.04], [-3.88, 8.17, 11.32], [-7.77, 4.71, 12.24], [-5.83, 7.62, 13.17], [-5.83, 2.41, 13.55], [-5.83, 5.83, 14.64], [-3.88, 7.03, 15.02], [-7.77, 3.53, 15.94], [-5.83, 6.44, 16.87], [-3.88, 7.64, 17.25], [-5.83, 4.65, 18.34], [-7.77, 5.85, 18.72], [-5.83, 8.77, 19.64], [-5.83, 5.27, 20.57], [-3.88, 6.47, 20.95], [-5.83, 3.48, 22.04], [-7.77, 4.68, 22.42], [-5.84, 7.58, 23.27], [-5.83, 4.13, 24.24], [-7.72, 5.39, 24.55], [-5.81, 2.41, 25.96], [-7.78, 3.62, 26.09], [-5.82, 6.45, 26.95], [-5.82, 3.28, 27.95], [-7.82, 4.53, 28.08], [-0.02, 1.36, 7.46], [-15.54, 9.01, 7.64], [0.01, 5.84, 8.56], [-0.0, 2.23, 9.44], [-15.54, 9.84, 9.65], [-0.0, 0.46, 11.04], [-15.54, 8.17, 11.32], [-0.0, 4.71, 12.24], [-0.0, 1.2, 13.17], [-15.54, 8.82, 13.55], [-15.54, 12.24, 14.64], [-15.54, 7.03, 15.02], [0.0, 3.53, 15.94], [-0.0, 0.03, 16.87], [-15.54, 7.64, 17.25], [-15.54, 11.06, 18.34], [0.0, 5.85, 18.72], [-0.0, 2.35, 19.64], [-15.54, 11.68, 20.57], [-15.54, 6.47, 20.95], [-15.54, 9.89, 22.04], [0.0, 4.68, 22.42], [0.0, 1.17, 23.28], [-15.54, 10.55, 24.26], [-0.01, 5.41, 24.56], [-15.54, 8.87, 25.99], [0.01, 3.67, 26.13], [0.03, 0.1, 27.08], [-15.57, 9.72, 27.97], [0.01, 4.52, 28.15], [-1.96, 7.77, 7.46], [-1.94, 2.59, 7.64], [-3.88, 5.84, 8.56], [-3.89, 2.23, 9.44], [-1.94, 3.43, 9.65], [-1.94, 6.87, 11.04], [-1.94, 1.75, 11.32], [-3.88, 4.71, 12.24], [-1.94, 7.62, 13.17], [-1.94, 2.41, 13.55], [-1.94, 5.83, 14.64], [0.0, 7.03, 15.02], [-3.88, 3.53, 15.94], [-1.94, 6.44, 16.87], [-1.94, 1.23, 17.25], [-1.94, 4.65, 18.34], [-3.88, 5.85, 18.72], [-3.88, 2.35, 19.64], [-1.94, 5.27, 20.57], [0.0, 6.47, 20.95], [-1.94, 3.48, 22.04], [-3.88, 4.68, 22.42], [-1.95, 7.58, 23.27], [-1.93, 4.13, 24.25], [-3.86, 5.41, 24.56], [-1.93, 2.44, 25.97], [-3.88, 3.64, 26.11], [-1.97, 6.5, 26.95], [-1.93, 3.31, 27.95], [-3.92, 4.54, 28.1], [-8.14, 7.58, 48.43], [-10.53, 10.48, 48.54], [-10.1, 3.75, 47.51], [-11.93, 8.32, 47.59], [-9.92, 6.63, 47.15], [-7.48, 3.72, 47.17], [-6.6, 6.96, 45.16], [-9.04, 9.83, 45.07], [-13.01, 5.04, 44.55], [-9.14, 7.09, 44.54], [-11.64, 7.32, 43.79], [-9.23, 4.4, 43.82], [-8.26, 7.61, 41.94], [-10.67, 10.53, 41.98], [-10.08, 3.92, 41.27], [-12.03, 8.2, 41.27], [-9.97, 6.66, 40.6], [-7.56, 3.74, 40.57], [-6.59, 6.94, 38.74], [-9.0, 9.86, 38.71], [-13.0, 4.99, 38.05], [-9.11, 7.13, 38.04], [-11.64, 7.32, 37.34], [-9.23, 4.4, 37.37], [-8.24, 7.62, 35.5], [-10.66, 10.52, 35.55], [-10.09, 3.9, 34.83], [-12.02, 8.24, 34.8], [-9.99, 6.63, 34.24], [-7.55, 3.72, 34.18], [-6.53, 6.93, 32.19], [-8.97, 9.86, 32.17], [-12.87, 5.19, 31.78], [-9.15, 7.05, 31.81], [-11.5, 7.32, 30.73], [-9.04, 4.41, 31.05], [-2.31, 5.44, 48.43], [-4.71, 8.34, 48.54], [-4.28, 1.61, 47.51], [-6.1, 6.18, 47.59], [-4.09, 4.5, 47.15], [-1.65, 1.58, 47.17], [-0.77, 4.83, 45.16], [-3.21, 7.69, 45.07], [-7.18, 2.9, 44.55], [-3.31, 4.95, 44.54], [-5.81, 5.18, 43.79], [-3.4, 2.26, 43.82], [-2.43, 5.47, 41.94], [-4.84, 8.39, 41.98], [-4.26, 1.79, 41.27], [-6.2, 6.06, 41.27], [-4.14, 4.52, 40.6], [-1.73, 1.6, 40.57], [-0.76, 4.81, 38.74], [-3.17, 7.72, 38.71], [-7.17, 2.86, 38.05], [-3.29, 5.0, 38.04], [-5.81, 5.18, 37.34], [-3.4, 2.26, 37.37], [-2.4, 5.45, 35.5], [-4.83, 8.35, 35.56], [-4.26, 1.72, 34.82], [-6.21, 6.08, 34.82], [-4.18, 4.46, 34.28], [-1.73, 1.6, 34.15], [-0.69, 4.76, 32.16], [-3.07, 7.63, 32.17], [-7.04, 2.86, 31.81], [-3.31, 4.7, 31.87], [-5.72, 5.09, 30.88], [-3.33, 2.17, 30.77], [-13.97, 9.72, 48.43], [1.12, 6.21, 48.54], [-15.93, 5.89, 47.51], [-0.27, 4.05, 47.59], [-15.74, 8.77, 47.15], [-13.31, 5.86, 47.17], [-12.42, 9.1, 45.16], [-14.87, 11.97, 45.07], [-1.35, 0.76, 44.55], [-14.96, 9.23, 44.54], [0.02, 3.04, 43.79], [-15.06, 6.54, 43.82], [-14.08, 9.75, 41.94], [0.99, 6.25, 41.98], [-15.91, 6.06, 41.27], [-0.37, 3.93, 41.27], [-15.8, 8.79, 40.6], [-13.39, 5.88, 40.57], [-12.42, 9.08, 38.74], [-14.83, 12.0, 38.71], [-1.35, 0.72, 38.05], [-14.94, 9.27, 38.04], [0.02, 3.04, 37.34], [-15.06, 6.54, 37.37], [-14.06, 9.75, 35.5], [0.99, 6.23, 35.53], [-15.93, 6.02, 34.82], [-0.36, 3.93, 34.81], [-15.8, 8.76, 34.23], [-13.39, 5.9, 34.2], [-12.3, 9.08, 32.14], [-14.76, 11.99, 32.13], [-1.28, 0.8, 31.7], [-14.9, 9.12, 31.82], [0.18, 2.94, 30.87], [-14.92, 6.54, 30.86]], "relaxed_positions_A": [[-13.61, 7.77, 7.46], [-11.66, 9.01, 7.64], [-15.53, 5.84, 8.56], [-13.6, 8.64, 9.44], [-11.66, 9.84, 9.65], [-13.6, 6.87, 11.04], [-11.65, 8.17, 11.32], [-13.6, 11.12, 12.24], [-13.6, 7.62, 13.17], [-11.65, 8.82, 13.55], [-13.6, 5.83, 14.64], [-11.65, 7.03, 15.02], [-13.6, 9.94, 15.94], [-13.6, 6.44, 16.87], [-11.65, 7.64, 17.25], [-11.65, 11.06, 18.34], [-15.54, 5.85, 18.72], [-13.6, 8.77, 19.64], [-13.6, 5.27, 20.57], [-11.65, 6.47, 20.95], [-11.65, 9.89, 22.04], [-13.6, 11.09, 22.42], [-13.6, 7.56, 23.32], [-11.66, 10.54, 24.28], [-13.62, 11.83, 24.55], [-11.67, 8.9, 25.96], [-13.61, 10.07, 26.16], [-13.6, 6.43, 27.11], [-11.64, 9.7, 27.97], [-13.57, 10.99, 28.15], [-9.73, 7.77, 7.46], [-7.77, 9.01, 7.64], [-11.65, 5.84, 8.56], [-9.71, 8.64, 9.44], [-7.77, 9.84, 9.65], [-9.71, 6.87, 11.04], [-7.77, 8.17, 11.32], [-11.65, 4.71, 12.24], [-9.71, 7.62, 13.17], [-7.77, 8.82, 13.55], [-9.71, 5.83, 14.64], [-7.77, 7.03, 15.02], [-9.71, 9.94, 15.94], [-9.71, 6.44, 16.87], [-7.77, 7.64, 17.25], [-9.71, 4.65, 18.34], [-11.65, 5.85, 18.72], [-9.71, 8.77, 19.64], [-9.71, 5.27, 20.57], [-7.77, 6.47, 20.95], [-7.77, 9.89, 22.04], [-11.65, 4.68, 22.42], [-9.72, 7.57, 23.32], [-9.72, 4.13, 24.27], [-11.67, 5.43, 24.54], [-7.77, 8.89, 25.88], [-9.72, 10.06, 26.14], [-9.75, 6.45, 27.14], [-7.78, 9.66, 27.91], [-11.61, 4.48, 28.16], [-5.84, 7.77, 7.46], [-5.83, 2.59, 7.64], [-7.76, 5.84, 8.56], [-5.83, 8.64, 9.44], [-5.83, 3.43, 9.65], [-5.83, 6.87, 11.04], [-3.88, 8.17, 11.32], [-7.77, 4.71, 12.24], [-5.83, 7.62, 13.17], [-5.83, 2.41, 13.55], [-5.83, 5.83, 14.64], [-3.88, 7.03, 15.02], [-7.77, 3.53, 15.94], [-5.83, 6.44, 16.87], [-3.88, 7.64, 17.25], [-5.83, 4.65, 18.34], [-7.77, 5.85, 18.72], [-5.83, 8.77, 19.64], [-5.83, 5.27, 20.57], [-3.88, 6.47, 20.95], [-5.83, 3.48, 22.04], [-7.77, 4.68, 22.42], [-5.84, 7.56, 23.3], [-5.83, 4.13, 24.26], [-7.73, 5.41, 24.53], [-5.82, 2.44, 25.96], [-7.77, 3.63, 26.11], [-5.83, 6.44, 27.02], [-5.82, 3.26, 27.97], [-7.8, 4.54, 28.09], [-0.02, 1.36, 7.46], [-15.54, 9.01, 7.64], [0.01, 5.84, 8.56], [-0.0, 2.23, 9.44], [-15.54, 9.84, 9.65], [-0.0, 0.46, 11.04], [-15.54, 8.17, 11.32], [0.0, 4.71, 12.24], [0.0, 1.2, 13.17], [-15.54, 8.82, 13.55], [-15.54, 12.24, 14.64], [-15.54, 7.03, 15.02], [0.0, 3.53, 15.94], [0.0, 0.03, 16.87], [-15.54, 7.64, 17.25], [-15.54, 11.06, 18.34], [0.0, 5.85, 18.72], [0.0, 2.35, 19.64], [-15.54, 11.68, 20.57], [-15.54, 6.47, 20.95], [-15.54, 9.89, 22.04], [0.0, 4.68, 22.42], [0.0, 1.16, 23.32], [-15.54, 10.55, 24.27], [-0.01, 5.41, 24.55], [-15.55, 8.88, 25.98], [-0.0, 3.66, 26.14], [0.02, 0.08, 27.14], [-15.59, 9.69, 27.98], [0.0, 4.52, 28.15], [-1.96, 7.77, 7.46], [-1.94, 2.59, 7.64], [-3.88, 5.84, 8.56], [-3.89, 2.23, 9.44], [-1.94, 3.43, 9.65], [-1.94, 6.87, 11.04], [-1.94, 1.75, 11.32], [-3.88, 4.71, 12.24], [-1.94, 7.62, 13.17], [-1.94, 2.41, 13.55], [-1.94, 5.83, 14.64], [0.0, 7.03, 15.02], [-3.88, 3.53, 15.94], [-1.94, 6.44, 16.87], [-1.94, 1.23, 17.25], [-1.94, 4.65, 18.34], [-3.88, 5.85, 18.72], [-3.88, 2.35, 19.64], [-1.94, 5.27, 20.57], [0.0, 6.47, 20.95], [-1.94, 3.48, 22.04], [-3.88, 4.68, 22.42], [-1.95, 7.57, 23.3], [-1.94, 4.13, 24.27], [-3.87, 5.42, 24.54], [-1.94, 2.47, 25.96], [-3.88, 3.64, 26.13], [-1.99, 6.47, 27.02], [-1.94, 3.29, 27.97], [-3.91, 4.55, 28.11], [-8.14, 7.57, 48.45], [-10.53, 10.47, 48.56], [-10.1, 3.73, 47.53], [-11.92, 8.31, 47.61], [-9.91, 6.62, 47.17], [-7.48, 3.7, 47.19], [-6.59, 6.95, 45.18], [-9.04, 9.81, 45.09], [-13.0, 5.03, 44.57], [-9.14, 7.08, 44.56], [-11.63, 7.31, 43.81], [-9.23, 4.39, 43.84], [-8.25, 7.59, 41.96], [-10.66, 10.52, 42.0], [-10.08, 3.91, 41.29], [-12.02, 8.19, 41.28], [-9.97, 6.64, 40.62], [-7.56, 3.72, 40.58], [-6.59, 6.93, 38.76], [-9.0, 9.85, 38.73], [-13.0, 4.98, 38.07], [-9.11, 7.12, 38.06], [-11.63, 7.31, 37.36], [-9.23, 4.39, 37.39], [-8.24, 7.6, 35.53], [-10.66, 10.52, 35.56], [-10.09, 3.88, 34.82], [-12.01, 8.23, 34.79], [-9.98, 6.62, 34.24], [-7.54, 3.7, 34.16], [-6.52, 6.91, 32.21], [-8.96, 9.84, 32.22], [-12.83, 5.18, 31.73], [-9.13, 7.01, 31.79], [-11.47, 7.32, 30.71], [-9.05, 4.36, 31.05], [-2.31, 5.43, 48.45], [-4.7, 8.33, 48.56], [-4.27, 1.6, 47.53], [-6.1, 6.17, 47.61], [-4.09, 4.48, 47.17], [-1.65, 1.57, 47.19], [-0.77, 4.81, 45.18], [-3.21, 7.68, 45.09], [-7.18, 2.89, 44.57], [-3.31, 4.94, 44.56], [-5.81, 5.17, 43.81], [-3.4, 2.25, 43.84], [-2.43, 5.46, 41.96], [-4.84, 8.38, 42.0], [-4.25, 1.77, 41.29], [-6.2, 6.05, 41.28], [-4.14, 4.5, 40.62], [-1.73, 1.59, 40.58], [-0.76, 4.79, 38.76], [-3.17, 7.71, 38.73], [-7.17, 2.84, 38.07], [-3.28, 4.98, 38.06], [-5.81, 5.17, 37.36], [-3.4, 2.25, 37.39], [-2.4, 5.44, 35.52], [-4.83, 8.35, 35.57], [-4.26, 1.71, 34.81], [-6.2, 6.08, 34.81], [-4.16, 4.46, 34.27], [-1.72, 1.58, 34.15], [-0.68, 4.73, 32.17], [-3.06, 7.63, 32.18], [-7.01, 2.85, 31.75], [-3.28, 4.68, 31.83], [-5.68, 5.1, 30.89], [-3.31, 2.14, 30.77], [-13.96, 9.71, 48.45], [1.12, 6.19, 48.56], [-15.93, 5.87, 47.53], [-0.27, 4.03, 47.61], [-15.74, 8.76, 47.17], [-13.3, 5.84, 47.19], [-12.42, 9.09, 45.18], [-14.86, 11.95, 45.09], [-1.35, 0.75, 44.57], [-14.96, 9.22, 44.56], [0.02, 3.03, 43.81], [-15.05, 6.53, 43.84], [-14.08, 9.73, 41.96], [0.99, 6.24, 42.0], [-15.91, 6.05, 41.29], [-0.37, 3.91, 41.28], [-15.79, 8.78, 40.62], [-13.38, 5.86, 40.58], [-12.41, 9.07, 38.76], [-14.82, 11.98, 38.73], [-1.34, 0.7, 38.07], [-14.94, 9.26, 38.06], [0.02, 3.03, 37.36], [-15.05, 6.53, 37.39], [-14.06, 9.74, 35.52], [1.0, 6.23, 35.55], [-15.92, 6.01, 34.8], [-0.35, 3.92, 34.8], [-15.78, 8.76, 34.21], [-13.38, 5.89, 34.18], [-12.29, 9.06, 32.15], [-14.74, 11.97, 32.14], [-1.26, 0.78, 31.69], [-14.87, 9.09, 31.77], [0.19, 2.92, 30.87], [-14.91, 6.5, 30.84]], "largest_force_eV_per_A": 0.07}, "notes_on_the_results": {"warnings": ["The comparison with measurements had no search of the whole zone, and took every spin–orbit shift from r²SCAN, so it doesn't test how the edges of Bi₂O₂Se and MgSe₂ are found here."]}, "run_times": ["structure search with the learned potential PET-MAD and D3 (258 atoms): 529 s on 16 vCPUs (AMD EPYC).", "r²SCAN+rVV10 potentials and edges of a bulk crystal in our DFT code, 2 runs (5 to 12 atoms): 5 to 12 s each on 16 vCPUs (AMD EPYC, Intel Xeon).", "HSE06 band edges of a bulk crystal in our DFT code, 2 runs (5 to 12 atoms): 6 to 14 s each on 16 vCPUs (AMD EPYC).", "r²SCAN+rVV10 relaxation of a slab in our DFT code (258 atoms): 1,545 s on 60 vCPUs (Intel Xeon).", "r²SCAN+rVV10 single point of a slab in our DFT code (258 atoms): 545 s on 60 vCPUs (Intel Xeon).", "r²SCAN+rVV10 relaxation of a slab in our DFT code, 2 runs (108 to 150 atoms): 273 to 411 s each on 16 vCPUs (AMD EPYC, Intel Xeon).", "r²SCAN+rVV10 single point of a slab in our DFT code, 2 runs (108 to 150 atoms): 107 to 196 s each on 16 vCPUs (AMD EPYC).", "HSE06 band edges of Bi₂O₂Se, at listed points and over the zone, in our DFT code (5 atoms): 14 s on 16 vCPUs (AMD EPYC).", "HSE06 band edges of Bi₂O₂Se over the zone, without and with spin–orbit coupling, each started from r²SCAN, in our DFT code (5 atoms): 34 s on 16 vCPUs (Intel Xeon).", "HSE06 band edges of MgSe₂, at listed points and over the zone, in our DFT code (12 atoms): 19 s on 16 vCPUs (Intel Xeon)."]}